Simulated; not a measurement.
{"formula": "V10Mn", "space_group": "C2/m", "property": "plasma frequency and Fermi velocity", "method": {"name": "r²SCAN", "program": "The DFT code and BoltzTraP2 26.3.1", "known_error": "In our tests on 28 metals, its plasma frequencies missed the measured ones by 13% in the median and were mostly too high, most of all in the magnets Fe and FeSn, at 1.7 and 2.6 times the measured."}, "notes": ["BoltzTraP2 interpolated the bands from 11385 irreducible k-points. The sums over the Fermi surface are at 300 K, without spin–orbit coupling. The plasma frequency is Drude's, unscreened. All electrons are taken to have one mean free path λ, which isn't calculated. Correlations that make electrons heavier are left out.", "These are the figures of the magnetic order that is given, and can change much with that order.", "The remaining notes are on the crystal's structure and ground state.", "r²SCAN can give a metal moments that are too large, or that the real one lacks, and can choose the wrong order."], "caution": "Some of these results are doubtful; see the notes after them.", "structure": {"cell": {"a": 13.864, "b": 4.174, "c": 5.014, "beta": 88.5}, "sites": [["V", "4i", 0.0909, 0, 0.4536], ["V", "4i", 0.1815, 0, 0.913], ["V", "4i", 0.2724, 0, 0.3633], ["V", "4i", 0.3634, 0, 0.8137], ["V", "4i", 0.4554, 0, 0.2712], ["Mn", "2a", 0, 0, 0]], "relaxed_in": "r²SCAN", "starting_structure": "a guess, made by putting other elements into another crystal's structure, and relaxing or resizing it with learned potentials"}, "values": {"plasma_frequency_eV": 3.31, "rms_fermi_velocity_1e5_m_per_s": 2.1, "resistivity_times_mean_free_path_1e-16_ohm_m2": 10.6, "lowest_plasma_frequency_eV": 3.08, "highest_plasma_frequency_eV": 3.46, "resistivity_times_mean_free_path_along_best_axis_1e-16_ohm_m2": 9.52, "resistivity_times_mean_free_path_along_worst_axis_1e-16_ohm_m2": 12.7}, "ground_state": {"method": "r²SCAN", "program": "dft", "energy_above_hull_meV_per_atom": 9, "magnetic_order": "antiferromagnetic"}, "notes_on_the_results": {"notes": ["The plasma frequency is 3.46 eV at 2° from the normal to the ab plane, 3.37 along b and 3.08 at 2° from a, with a root mean square of 3.31. On their own k-mesh, these sums have 1.26 states per eV and atom at the Fermi level.", "The resistivity times λ is 9.52 × 10⁻¹⁶ Ω m² along c, 10.1 along b and 12.7 along a, with a harmonic mean of 10.6.", "These figures aren't quite converged: between the two densest k-meshes that were used, the lowest, the middle and the highest plasma frequency differ by 0.10, 0.10 and 0.12 eV, and their root mean square by 3%."]}, "run_times": {"this_property": ["r²SCAN single point with band energies, 61 runs (22 atoms, 336 k-points, spin-polarised): from 76 s (bands at 80 k-points) to 3.2 min (bands at 335 k-points) on 16 vCPUs (AMD EPYC), summing to 2.4 h.", "BoltzTraP2, band interpolation and Boltzmann transport, 4 runs (22 atoms): from 9 s (38 bands, 80 irreducible k-points) to 25 s (40 bands, 1,452 irreducible k-points) on 4 vCPUs (AMD EPYC), summing to 54 s.", "BoltzTraP2, band interpolation and Boltzmann transport, 2 runs (22 atoms, 40 bands): 48 s (4,128 irreducible k-points) and 6.8 min (11,385 irreducible k-points) on 32 vCPUs (AMD EPYC).", "Together these used 42 vCPU-hours."]}}